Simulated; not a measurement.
{"series": "Ordered monolayers: R = octadecyl; bare α-Al₂O₃(0001); 2.56 molecules per nm²", "what_changes": "the head", "about": "These values are gathered from the members' own records, and the series may have further members that aren't given here. A pair of members is compared in the methods that have both. The methods disagree on it if two put it in opposite orders, each by more than any stated margin, and it's otherwise too close to tell if one is within that margin. Signs are counted likewise. A percentage is null where the mean size is within the margin. Agreement between methods doesn't show that they're right.", "quantities": [{"quantity": "the energy of the equation, per molecule, in eV", "methods_and_checks": ["Plane-wave PAW DFT in VASP 6.6.1, at 0 K with no vibrations. rev-vdW-DF2 relaxed the structures, and r²SCAN+rVV10, optB88-vdW and BEEF-vdW are single points on those. These calculations missed our marks against measured monolayers, as their changes of work function are off by 69 to 87%, mostly too negative, and their energies are unchecked. A second, harder search of 55 random layers found a packing over 0.1 eV lower for 3 of them, by up to 0.3 eV (16%). It moved their changes of work function, which depend strongly on the packing, by about 0.14 eV (12%) on average, and by up to 1.6 eV."], "members": [{"member": "R–COOH → RCOO* + H*", "rev-vdW-DF2": -3.61, "r²SCAN+rVV10": -3.58, "optB88-vdW": -4.35, "BEEF-vdW": -3.43}, {"member": "R–NH₂ → RNH₂*", "rev-vdW-DF2": -3.25, "r²SCAN+rVV10": -3.38, "optB88-vdW": -3.91, "BEEF-vdW": -2.79}, {"member": "R–OH → RO* + H*", "rev-vdW-DF2": -3.13, "r²SCAN+rVV10": -3.22, "optB88-vdW": -3.83, "BEEF-vdW": -2.68}, {"member": "R–PO(OH)₂ → RPO₃H* + H*", "note": "Protons moved as it relaxed. In each cell the molecules have given 2 to the face, where by the equation they give 1. The values are of the relaxed structure. One of the face's Al has moved by 2.0 Å under the layer, and the values include that change of the face.", "rev-vdW-DF2": -5.65, "r²SCAN+rVV10": -5.91, "optB88-vdW": -6.39, "BEEF-vdW": -5.15}, {"member": "R–SH → RS* + H*", "rev-vdW-DF2": -2.87, "r²SCAN+rVV10": -2.9, "optB88-vdW": -3.52, "BEEF-vdW": -2.54}, {"member": "R–SO₃H → RSO₃* + H*", "rev-vdW-DF2": -4.24, "r²SCAN+rVV10": -4.33, "optB88-vdW": -5.02, "BEEF-vdW": -3.89}], "agreement": {"margin": 0.1, "all methods": {"on_each_member's_sign": {"agree": 6, "disagree": 0}, "on_each_pair's_order": {"agree": 14, "disagree": 0, "too_close_to_tell": 1}}, "r²SCAN+rVV10 against rev-vdW-DF2": {"on_each_member's_sign": {"agree": 6, "disagree": 0}, "on_each_pair's_order": {"agree": 15, "disagree": 0}, "mean_difference": -0.095, "mean_absolute_difference_as_percent_of_the_mean_size": 2.8, "mean_absolute_difference_in_changes_between_members_as_percent_of_their_mean_size": 9.9}, "optB88-vdW against rev-vdW-DF2": {"on_each_member's_sign": {"agree": 6, "disagree": 0}, "on_each_pair's_order": {"agree": 14, "disagree": 0, "too_close_to_tell": 1}, "mean_difference": -0.712, "mean_absolute_difference_as_percent_of_the_mean_size": 18.8, "mean_absolute_difference_in_changes_between_members_as_percent_of_their_mean_size": 5.3}, "BEEF-vdW against rev-vdW-DF2": {"on_each_member's_sign": {"agree": 6, "disagree": 0}, "on_each_pair's_order": {"agree": 15, "disagree": 0}, "mean_difference": 0.378, "mean_absolute_difference_as_percent_of_the_mean_size": 10.0, "mean_absolute_difference_in_changes_between_members_as_percent_of_their_mean_size": 11.9}}}, {"quantity": "the change of work function, in eV", "methods_and_checks": ["Plane-wave PAW DFT in VASP 6.6.1, at 0 K with no vibrations. rev-vdW-DF2 relaxed the structures, and r²SCAN+rVV10, optB88-vdW and BEEF-vdW are single points on those. These calculations missed our marks against measured monolayers, as their changes of work function are off by 69 to 87%, mostly too negative, and their energies are unchecked. A second, harder search of 55 random layers found a packing over 0.1 eV lower for 3 of them, by up to 0.3 eV (16%). It moved their changes of work function, which depend strongly on the packing, by about 0.14 eV (12%) on average, and by up to 1.6 eV."], "members": [{"member": "R–COOH → RCOO* + H*", "rev-vdW-DF2": -0.92, "r²SCAN+rVV10": -0.92, "optB88-vdW": -0.93, "BEEF-vdW": -0.89}, {"member": "R–NH₂ → RNH₂*", "rev-vdW-DF2": -1.72, "r²SCAN+rVV10": -1.7, "optB88-vdW": -1.74, "BEEF-vdW": -1.73}, {"member": "R–OH → RO* + H*", "rev-vdW-DF2": 0.33, "r²SCAN+rVV10": 0.38, "optB88-vdW": 0.33, "BEEF-vdW": 0.39}, {"member": "R–PO(OH)₂ → RPO₃H* + H*", "note": "Protons moved as it relaxed. In each cell the molecules have given 2 to the face, where by the equation they give 1. The values are of the relaxed structure. One of the face's Al has moved by 2.0 Å under the layer, and the values include that change of the face.", "rev-vdW-DF2": -0.33, "r²SCAN+rVV10": -0.25, "optB88-vdW": -0.32, "BEEF-vdW": -0.24}, {"member": "R–SH → RS* + H*", "rev-vdW-DF2": 0.96, "r²SCAN+rVV10": 1.07, "optB88-vdW": 0.97, "BEEF-vdW": 1.04}, {"member": "R–SO₃H → RSO₃* + H*", "rev-vdW-DF2": -0.27, "r²SCAN+rVV10": -0.22, "optB88-vdW": -0.27, "BEEF-vdW": -0.23}], "agreement": {"margin": 0.3, "all methods": {"on_each_member's_sign": {"agree": 4, "disagree": 0, "too_close_to_tell": 2}, "on_each_pair's_order": {"agree": 14, "disagree": 0, "too_close_to_tell": 1}}, "r²SCAN+rVV10 against rev-vdW-DF2": {"on_each_member's_sign": {"agree": 4, "disagree": 0, "too_close_to_tell": 2}, "on_each_pair's_order": {"agree": 14, "disagree": 0, "too_close_to_tell": 1}, "mean_difference": 0.0517, "mean_absolute_difference_as_percent_of_the_mean_size": 6.8, "mean_absolute_difference_in_changes_between_members_as_percent_of_their_mean_size": 4.2}, "optB88-vdW against rev-vdW-DF2": {"on_each_member's_sign": {"agree": 5, "disagree": 0, "too_close_to_tell": 1}, "on_each_pair's_order": {"agree": 14, "disagree": 0, "too_close_to_tell": 1}, "mean_difference": -0.00167, "mean_absolute_difference_as_percent_of_the_mean_size": 1.1, "mean_absolute_difference_in_changes_between_members_as_percent_of_their_mean_size": 1.2}, "BEEF-vdW against rev-vdW-DF2": {"on_each_member's_sign": {"agree": 4, "disagree": 0, "too_close_to_tell": 2}, "on_each_pair's_order": {"agree": 14, "disagree": 0, "too_close_to_tell": 1}, "mean_difference": 0.0483, "mean_absolute_difference_as_percent_of_the_mean_size": 6.8, "mean_absolute_difference_in_changes_between_members_as_percent_of_their_mean_size": 3.9}}}]}